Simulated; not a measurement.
{"title": "Ordered monolayers of R–COOH (R = dodecyl) on bare Ta(110)", "method": "Plane-wave PAW DFT in VASP 6.6.1, at 0 K with no vibrations. rev-vdW-DF2 relaxed the structures, and r²SCAN+rVV10, optB88-vdW and BEEF-vdW are single points on those. The three vdW-DFs use VASP's recommended PAW datasets at 500 eV, and r²SCAN+rVV10 harder ones at 600 eV. The single points have real-space projectors, a dipole correction and on a metal a finer mesh of k-points than the relaxations. Smearing is Gaussian, of 0.15 eV on a metal and otherwise 0.03, and energies are extrapolated to none. At each density, rigid molecules with extended chains were packed from random starts, the learned potential PET-MAD-S with D3 relaxed and varied the best of those, and DFT relaxed the lowest few. The free molecule is the lowest of up to four conformers, with its chain extended. A second search on the potential began from the lowest arrangements of the heads and their protons that it had found with ethyl tails.", "known_errors": "This kind of calculation missed our marks against measured monolayers, each of which was compared at its measured density, or else at the one with the lowest energy per molecule. For 33 layers the change of work function was off by 0.5 to 0.6 eV (69 to 87%, by the functional), mostly too negative, which is about as poor as guessing one value. Only 8 of those were measured from a clean face, and there rev-vdW-DF2 was off by 0.4 eV (56%). The tilts of 22 were off by 23° (109%), mostly too large. The thicknesses of 13 were off by 18%, and the densities of 18 by 19%, both mostly too small. The energies are unchecked. A second, harder search of 55 random layers found a packing over 0.1 eV lower for 3 of them, by up to 0.3 eV (16%). It moved their changes of work function, which depend strongly on the packing, by about 0.14 eV (12%) on average, and by up to 1.6 eV. Finer k-points moved 16 layers' energies by at most 0.02 eV (0.3% on average). The layer is a perfect crystal with at most three molecules in its cell, on a flat face. So small a cell can space the heads unevenly, which overstates a layer's crowding. A real layer has disordered chains, domains and pinholes, and may rebuild the face, as thiolates do on Cu, Ag and Au by binding adatoms. The search started from the stated form of the head, with acidic protons free to move, so another form may be lower. No barrier to forming the layer, or to its falling apart, was calculated. The energies leave out the entropy that a gas loses on binding, and any solvent, so they don't by themselves say which density forms. ", "face": {"name": "bare Ta(110)", "made": "The slab was cut from the bulk crystal, with 4 atomic layers. The lowest 2 are held at the bulk's places. It keeps the lattice constants of r²SCAN+rVV10, and was relaxed again in each layer's own cell."}, "molecule": {"formula": "C₁₃H₂₆O₂", "smiles": "OC(=O)CCCCCCCCCCCC", "R": "dodecyl"}, "equation": "R–COOH → RCOO* + ½ H₂", "notation": "* marks what is on the face, and a negative energy is downhill from the clean face and the gas. A tilt is from the face's normal, and the thickness runs from the clean face's highest atom to each molecule's highest, both other than H, and is averaged over the cell's molecules. The change of work function is that of the vacuum level over the face, against that under the slab.", "layers": [{"molecules_per_nm²": 5.21, "area_per_molecule_Å²": 19.2, "molecules_in_the_cell": 2, "k_points": "5×9", "energy_of_the_equation_per_molecule_eV": {"rev-vdW-DF2": -4.06, "r²SCAN+rVV10": -4.4, "optB88-vdW": -4.46, "BEEF-vdW": -3.45}, "energy_per_area_in_rev-vdW-DF2_eV_per_nm²": -21.2, "change_of_work_function_eV": {"rev-vdW-DF2": -1.31, "r²SCAN+rVV10": -1.46, "optB88-vdW": -1.23, "BEEF-vdW": -1.19}, "work_function_of_the_clean_slab_eV": {"rev-vdW-DF2": 5.02, "r²SCAN+rVV10": 5.0, "optB88-vdW": 4.99, "BEEF-vdW": 5.01}, "tilt_of_each_tail_degrees": [4, 4], "thickness_Å": 17.2, "gauche_bonds_within_the_cell's_tails": 0, "each_molecule's_bonds_to_the_face_Å": ["O–Ta 2.11, O–Ta 2.15, O–Ta 2.21, O–Ta 2.26, C–Ta 2.31, C–Ta 2.48, C–Ta 2.98", "O–Ta 2.12, O–Ta 2.17, O–Ta 2.21, O–Ta 2.21, O–Ta 2.24, C–Ta 2.36, C–Ta 2.39, C–Ta 2.67, O–Ta 2.85"], "packings_relaxed_with_the_potential": 480, "DFT's_other_packings_above_it_eV_per_molecule": [0.02, 0.12, 0.32], "notes_on_the_results": {"doubts": ["A carboxylate has bent over, and binds through its carbon too, with two single C–O bonds. Its dipole is unlike the upright form's."]}}, {"molecules_per_nm²": 4.35, "area_per_molecule_Å²": 23.0, "molecules_in_the_cell": 1, "k_points": "8×10", "energy_of_the_equation_per_molecule_eV": {"rev-vdW-DF2": -4.24, "r²SCAN+rVV10": -4.64, "optB88-vdW": -4.64, "BEEF-vdW": -3.6}, "energy_per_area_in_rev-vdW-DF2_eV_per_nm²": -18.4, "change_of_work_function_eV": {"rev-vdW-DF2": -1.61, "r²SCAN+rVV10": -1.8, "optB88-vdW": -1.54, "BEEF-vdW": -1.52}, "work_function_of_the_clean_slab_eV": {"rev-vdW-DF2": 4.98, "r²SCAN+rVV10": 5.01, "optB88-vdW": 4.99, "BEEF-vdW": 5.01}, "tilt_of_each_tail_degrees": [38], "thickness_Å": 14.0, "gauche_bonds_within_the_cell's_tails": 0, "each_molecule's_bonds_to_the_face_Å": ["O–Ta 2.13, O–Ta 2.16, O–Ta 2.20, O–Ta 2.22, O–Ta 2.34, C–Ta 2.37, C–Ta 2.41, C–Ta 2.73, O–Ta 2.86"], "packings_relaxed_with_the_potential": 436, "DFT's_other_packings_above_it_eV_per_molecule": [0.0, 0.11], "notes_on_the_results": {"doubts": ["A carboxylate has bent over, and binds through its carbon too, with two single C–O bonds. Its dipole is unlike the upright form's."]}}, {"molecules_per_nm²": 3.72, "area_per_molecule_Å²": 26.8, "molecules_in_the_cell": 2, "k_points": "4×8", "energy_of_the_equation_per_molecule_eV": {"rev-vdW-DF2": -4.43, "r²SCAN+rVV10": -4.83, "optB88-vdW": -4.84, "BEEF-vdW": -3.71}, "energy_per_area_in_rev-vdW-DF2_eV_per_nm²": -16.5, "change_of_work_function_eV": {"rev-vdW-DF2": -1.35, "r²SCAN+rVV10": -1.52, "optB88-vdW": -1.29, "BEEF-vdW": -1.26}, "work_function_of_the_clean_slab_eV": {"rev-vdW-DF2": 5.06, "r²SCAN+rVV10": 5.01, "optB88-vdW": 4.99, "BEEF-vdW": 5.01}, "tilt_of_each_tail_degrees": [49, 51], "thickness_Å": 12.0, "gauche_bonds_within_the_cell's_tails": 0, "each_molecule's_bonds_to_the_face_Å": ["O–Ta 2.10, O–Ta 2.20, O–Ta 2.21, O–Ta 2.26, O–Ta 2.26, C–Ta 2.34, C–Ta 2.43, C–Ta 2.73", "O–Ta 2.12, O–Ta 2.12, O–Ta 2.15, O–Ta 2.18, C–Ta 2.33, C–Ta 2.49, C–Ta 2.94"], "packings_relaxed_with_the_potential": 479, "DFT's_other_packings_above_it_eV_per_molecule": [0.06, 0.25, 0.26], "notes_on_the_results": {"doubts": ["A carboxylate has bent over, and binds through its carbon too, with two single C–O bonds. Its dipole is unlike the upright form's."]}}], "between_the_densities": {"molecules_per_nm²_with_the_lowest_energy_per_molecule": {"rev-vdW-DF2": 3.72, "r²SCAN+rVV10": 3.72, "optB88-vdW": 3.72, "BEEF-vdW": 3.72}, "one_density_is_within_0.05_eV_of_the_lowest_in_every_method": true, "energy_of_each_added_molecule_eV": {"from 3.72 to 4.35 per nm²": {"rev-vdW-DF2": -3.1, "r²SCAN+rVV10": -3.5, "optB88-vdW": -3.4, "BEEF-vdW": -2.9}, "from 4.35 to 5.21 per nm²": {"rev-vdW-DF2": -3.2, "r²SCAN+rVV10": -3.2, "optB88-vdW": -3.5, "BEEF-vdW": -2.7}}, "note": "An added molecule's energy is a small difference between two layers, which magnifies their errors several times."}, "structure_of_one_layer": {"molecules_per_nm²": 4.35, "cell_Å": [[4.754, 2.689, 0.0], [-3.803, 2.689, 0.0], [0.0, 0.0, 42.0]], "atoms_Å": ["Ta 0.95 1.34 1.00 held", "Ta 1.90 2.69 3.33 held", "Ta -1.88 1.33 5.67", "Ta -0.91 2.77 8.00", "Ta 0.00 4.03 1.00 held", "Ta 0.00 0.00 3.33 held", "Ta 0.98 1.34 5.61", "Ta 1.90 2.65 7.95", "Ta -1.90 1.34 1.00 held", "Ta -0.95 2.69 3.33 held", "Ta 0.01 4.03 5.67", "Ta 0.07 0.05 7.90", "O 4.38 0.98 9.38", "C 3.15 1.65 9.76", "O 3.36 3.03 9.46", "C 2.77 1.50 11.21", "C 2.36 0.10 11.67", "C 1.86 0.15 13.12", "C 1.42 -1.19 13.70", "C 0.89 -1.08 15.12", "C 0.45 -2.42 15.72", "C -0.09 -2.29 17.15", "C -0.53 -3.62 17.76", "C -1.07 -3.48 19.19", "C -1.50 -4.81 19.81", "C -2.02 -4.66 21.24", "C -2.46 -5.99 21.86", "H 3.61 1.87 11.82", "H 1.93 2.20 11.36", "H 1.56 -0.29 11.01", "H 3.20 -0.60 11.59", "H 1.01 0.86 13.18", "H 2.65 0.59 13.77", "H 2.27 -1.90 13.67", "H 0.64 -1.64 13.05", "H 1.66 -0.63 15.77", "H 0.03 -0.38 15.14", "H 1.30 -3.13 15.71", "H -0.33 -2.88 15.08", "H -0.95 -1.58 17.15", "H 0.68 -1.83 17.79", "H -1.31 -4.08 17.12", "H 0.32 -4.33 17.75", "H -1.92 -2.77 19.19", "H -0.29 -3.01 19.82", "H -2.29 -5.27 19.18", "H -0.65 -5.52 19.80", "H -1.24 -4.20 21.87", "H -2.87 -3.95 21.25", "H -2.84 -5.86 22.88", "H -1.61 -6.70 21.91", "H -3.25 -6.47 21.26"]}, "run_times": ["rev-vdW-DF2 relaxation of a molecule in VASP, with the learned potential PET-MAD-S choosing the steps, 2 runs (41 atoms): 335 to 336 s each on 32 vCPUs (AMD EPYC).", "single points of a molecule in VASP, in rev-vdW-DF2, optB88-vdW, BEEF-vdW (41 atoms): 373 s on 32 vCPUs (AMD EPYC).", "single points of a molecule in VASP, in r²SCAN+rVV10 (41 atoms): 443 s on 32 vCPUs (AMD EPYC).", "rev-vdW-DF2 relaxation of a molecule in VASP, with the learned potential PET-MAD-S choosing the steps (2 atoms): 160 s on 8 vCPUs (AMD EPYC).", "single points of a molecule in VASP, in rev-vdW-DF2, optB88-vdW, BEEF-vdW (2 atoms): 206 s on 8 vCPUs (AMD EPYC).", "single points of a molecule in VASP, in r²SCAN+rVV10 (2 atoms): 183 s on 8 vCPUs (AMD EPYC).", "search over packings with the learned potential PET-MAD-S and D3, 12 runs (40 to 108 atoms): 187 to 1,226 s each on 32 vCPUs (AMD EPYC, Intel Xeon).", "rev-vdW-DF2 relaxation in VASP, with the learned potential PET-MAD-S choosing the steps, 13 runs (52 to 108 atoms): 841 to 4,252 s each on 32 vCPUs (AMD EPYC, Intel Xeon).", "rev-vdW-DF2 relaxation in VASP, with the learned potential PET-MAD-S choosing the steps, 7 runs (12 to 28 atoms): 560 to 1,951 s each on 16 vCPUs (AMD EPYC, Intel Xeon).", "single points in VASP, in rev-vdW-DF2, optB88-vdW, BEEF-vdW, 3 runs (52 to 108 atoms): 1,446 to 4,472 s each on 32 vCPUs (AMD EPYC, Intel Xeon).", "single points in VASP, in r²SCAN+rVV10, 6 runs (12 to 108 atoms): 2,258 to 8,867 s each on 32 vCPUs (AMD EPYC).", "single points in VASP, in rev-vdW-DF2, with spin, 3 runs (52 to 108 atoms): 874 to 1,470 s each on 32 vCPUs (AMD EPYC).", "single points in VASP, in rev-vdW-DF2, optB88-vdW, BEEF-vdW, 3 runs (12 to 28 atoms): 1,809 to 4,039 s each on 16 vCPUs (AMD EPYC).", "search over packings with the learned potential PET-MAD-S and D3, 6 runs (22 to 52 atoms): 116 to 581 s each on 16 vCPUs (Intel Xeon)."]}